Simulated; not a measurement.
{"formula": "CmHAt2", "space_group": "P6_3/mmc", "property": "effective masses", "method": {"name": "r²SCAN+rVV10 without spin–orbit coupling or phonons, as the bare bands' conductivity masses, averaged over each edge's carriers at 300 K", "program": "The DFT code and BoltzTraP2 26.3.1", "known_error": "We have no test on magnets or on bands as narrow as its electrons', whose masses depend strongly on the functional, and whose real carriers often hop as small polarons."}, "notes": ["A carrier's mass is the harmonic mean over directions.", "The distance to the next band is the least at one k-point, among the states within 0.1 eV of the edge.", "The masses are averaged over magnetic domains.", "The moments are held in their order, which a real crystal may have lost at 300 K. Another order, even of nearly the same energy, can halve or double a heavy mass.", "The magnetic cell is 4 times as large as the crystal's primitive cell. That folds the bands, so the next band can be the same one, brought from another wavevector.", "In reality an actinide's 5f bands are much changed by spin–orbit coupling and by correlation, which are left out, so the figures for any edge that is made of them are only a rough guide.", "The remaining notes are on the crystal's structure and ground state.", "Nearly all the compounds of At and Cm from which the hull is built are copies of like elements' compounds, so a missing competing phase is likelier than usual.", "Spin–orbit coupling, left out unless a result names it, is strong in At. In our r²SCAN tests it raised four astatides' formation energies by 0.2 eV per At atom, lowered KAtF₄'s by as much, and narrowed the astatides' gaps by up to 0.9 eV.", "The gap in r²SCAN+rVV10 is typically 20 to 30% too narrow, by our tests.", "With spin–orbit coupling a gap in r²SCAN+rVV10 is usually too narrow, so it needn't be nearer the real one than the gap without.", "r²SCAN+rVV10 can choose the wrong magnetic order, or give one to a crystal that really has none."], "caution": "Some of these results are doubtful; see the notes after them.", "structure": {"cell": {"a": 4.112, "c": 15.984}, "sites": [["Cm", "2b", 0, 0, 0.25], ["H", "2c", "1/3", "2/3", 0.25], ["At", "4f", "1/3", "2/3", 0.61]], "relaxed_in": "r²SCAN+rVV10", "starting_structure": "a guess, made by putting other elements into another crystal's structure, with its cell estimated from like compounds, by learned potentials and a fit to DFT's volumes"}, "values": {"electron_mass_mₑ": 43, "electron_masses_by_direction_mₑ": {"in the ab plane": 42, "along c": 46}, "electron_density_of_states_mass_mₑ": 22, "effective_density_of_conduction_states_at_300_K_per_cm3": 2.5e+21, "distance_to_the_next_conduction_band_of_its_spin_eV": 0.0, "hole_mass_mₑ": 1.1, "hole_masses_by_direction_mₑ": {"in the ab plane": 1.2, "along c": 1.0}, "hole_density_of_states_mass_mₑ": 1.7, "effective_density_of_valence_states_at_300_K_per_cm3": 5.4e+19, "distance_to_the_next_valence_band_of_its_spin_eV": 0.07}, "ground_state": {"method": "r²SCAN+rVV10", "program": "dft", "energy_above_hull_meV_per_atom": 0, "magnetic_order": "antiferromagnetic"}, "notes_on_the_results": {"notes": ["Two bands of one spin meet at the conduction bottom, to within 5 meV.", "A check of the slopes at some points suggests that the interpolation makes the electrons about 10% too heavy.", "The remaining notes are on the crystal's structure and ground state.", "The ground state's band edges weren't searched for again with spin–orbit coupling, so its gap with that may be too wide."]}, "run_times": {"this_property": ["r²SCAN+rVV10 single point with band energies, 9 runs (32 atoms, 108 k-points, spin-polarised): from 4.4 min (bands at 18 k-points) to 15 min (bands at 160 k-points) on 16 vCPUs (Intel Xeon), summing to 94 min.", "BoltzTraP2, band interpolation and Boltzmann transport (32 atoms, 76 bands, 320 irreducible k-points): 14 s on 4 vCPUs (AMD EPYC).", "Together these used 25 vCPU-hours."]}}